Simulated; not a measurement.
{"formula": "Hf4RuRh3", "space_group": "P4/mmm", "property": "orbital make-up of the electronic states", "method": {"name": "r²SCAN, with Löwdin's projections of the states", "program": "our DFT code", "known_error": "In our tests on 61 crystals, our DFT code and VASP agreed within 0.05 eV on a centre and 1 point on a share nine times in ten, but another choice of orbitals often changes a share by 10 to 60% of itself, and typically moves a centre by 0.1 eV, or by 0.3 for an early metal's d and 0.7 for a metal's p."}, "notes": ["Our DFT code projects the states on free atoms' orbitals, made orthogonal by Löwdin's method, and our own script averages over energy, so counts and shares are approximate.", "A shell's centre is the mean energy of the middle 80% of its filled states, over all its element's atoms, and its marks are the means around their 10% and 90% points. Its count includes its share of the bonds, so a formally empty shell has one too.", "Energies are from the Fermi level, and states are counted down to −12 eV, or −17 for Hf 5d. A shell may have gaps between its marks, so its centre is a mean and needn't be a level. Weight in a distant band can pull a mark far out, and the centre too.", "Densities of states are of both spins, and are converged to about 5%, except beside narrow peaks and in dips. Those at the Fermi level are averaged over about 0.1 eV, so beside a steep edge they take in its tail.", "The rest of the states lies in shells that aren't named, such as most elements' outer s, or in no orbital, as between the atoms. Most metals' empty p shells aren't projected on, so their neighbours' counts and shares take in part of that weight.", "These states are calculated without spin–orbit coupling, which would split Hf 5d."], "structure": {"cell": {"a": 3.265, "c": 12.843}, "sites": [["Hf", "2g", 0, 0, 0.1248], ["Hf", "2g", 0, 0, 0.3752], ["Ru", "1c", 0.5, 0.5, 0], ["Rh", "1d", 0.5, 0.5, 0.5], ["Rh", "2h", 0.5, 0.5, 0.2505]], "relaxed_in": "r²SCAN", "starting_structure": "a guess, made by putting other elements into a known structure and scaling its cell"}, "values": {"filled_shells": {"Hf 5d": {"electrons_per_atom": 2.9, "centre_eV": -3.36, "lower_mark_eV": -5.2, "upper_mark_eV": -0.8}, "Ru 4d": {"electrons_per_atom": 7.4, "centre_eV": -3.13, "lower_mark_eV": -4.7, "upper_mark_eV": -1.9}, "Rh 4d": {"electrons_per_atom": 8.3, "centre_eV": -3.49, "lower_mark_eV": -5.0, "upper_mark_eV": -1.8}}, "states_at_the_fermi_level_per_eV_per_atom": 0.78, "mean_states_per_eV_per_atom_in_ranges_from_the_fermi_level": {"−1.5 to 0 eV": 0.38, "−0.3 to 0 eV": 0.69, "0 to 0.3 eV": 0.88, "0 to 1.5 eV": 1.08}, "shares_at_the_fermi_level_percent": {"Hf 5d": 43, "Rh 4d": 35, "Ru 4d": 8, "the rest": 14}, "states_at_the_fermi_level_per_eV_per_atom_of_its_element": {"Hf 5d": 0.67, "Ru 4d": 0.52, "Rh 4d": 0.72}}, "ground_state": {"method": "r²SCAN", "program": "our DFT code", "energy_above_hull_meV_per_atom": 57, "magnetic_order": "none"}, "notes_on_the_results": {"notes": ["Within 1.5 eV of the Fermi level the density of states, per eV and atom and averaged over about 0.1 eV, is highest (1.36) at +1.30 eV. Within 1.5 eV of the Fermi level it is lowest (0.19) at −0.95 eV."]}, "run_times": {"this_property": ["Our DFT code, r²SCAN single point with density of states (8 atoms, 363 k-points, 2,000-point k-mesh for the density of states): 52 s on 4 vCPUs (AMD EPYC)."]}}